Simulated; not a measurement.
{"formula": "FrIn3I8", "space_group": "P-3m1", "property": "orbital make-up of the electronic states", "method": {"name": "r²SCAN+rVV10, with Löwdin's projections of the states", "program": "our DFT code", "known_error": "In our tests on 61 crystals, our DFT code and VASP agreed within 0.05 eV on a centre and 1 point on a share nine times in ten, but another choice of orbitals often changes a share by 10 to 60% of itself, and typically moves a centre by 0.1 eV, or by 0.3 for an early metal's d and 0.7 for a metal's p."}, "notes": ["Our DFT code projects the states on free atoms' orbitals, made orthogonal by Löwdin's method, and our own script averages over energy, so counts and shares are approximate.", "A shell's centre is the mean energy of the middle 80% of its filled states, over all its element's atoms, and its marks are the means around their 10% and 90% points. Its count includes its share of the bonds, so a formally empty shell has one too.", "Energies are from the valence-band top, and states are counted down to −17 eV. A shell may have gaps between its marks, so its centre is a mean and needn't be a level. Weight in a distant band can pull a mark far out, and the centre too.", "The shares of the highest filled and the lowest empty state are means over any states that are degenerate with them. Those within 0.3 eV can differ, since a flatter band nearby can outweigh that state.", "The rest of the states lies in shells that aren't named, such as most elements' outer s, or in no orbital, as between the atoms. Most metals' empty p shells aren't projected on, so their neighbours' counts and shares take in part of that weight.", "These states are calculated without spin–orbit coupling, which would split I 5p and In 5p.", "The remaining notes are on the crystal's structure and ground state.", "Nearly all the compounds of Fr from which the hull is built are copies of like elements' compounds, so a missing competing phase is likelier than usual.", "The gap of a halide in r²SCAN+rVV10 is typically 25 to 35% too narrow, by our tests."], "structure": {"cell": {"a": 8.581, "c": 10.804}, "sites": [["Fr", "1a", 0, 0, 0], ["In", "1b", 0, 0, 0.5], ["In", "2d", "1/3", "2/3", 0.1922], ["I", "2d", "1/3", "2/3", 0.9419], ["I", "6i", 0.1623, 0.8377, 0.2881]], "relaxed_in": "r²SCAN+rVV10", "starting_structure": "a guess, made by putting other elements into another crystal's structure, with its cell estimated from like compounds, by learned potentials and a fit to DFT's volumes"}, "values": {"filled_shells": {"In 5s": {"electrons_per_atom": 1.3, "centre_eV": -4.27, "lower_mark_eV": -9.6, "upper_mark_eV": -0.3}, "In 5p": {"electrons_per_atom": 1.4, "centre_eV": null, "lower_mark_eV": null, "upper_mark_eV": -1.4}, "I 5p": {"electrons_per_atom": 5.3, "centre_eV": -1.39, "lower_mark_eV": -3.3, "upper_mark_eV": -0.6}}, "shares_within_0.3_eV_of_the_valence_band_top_percent": {"I 5p": 61, "In 5s": 31, "In 5p": 4, "the rest": 4}, "shares_within_0.3_eV_of_the_conduction_band_bottom_percent": {"In 5s": 34, "I 5p": 28, "In 5p": 25, "the rest": 13}, "shares_of_the_highest_filled_state_percent": {"I 5p": 58, "In 5s": 34, "In 5p": 4, "the rest": 4}, "shares_of_the_lowest_empty_state_percent": {"In 5s": 35, "In 5p": 28, "I 5p": 24, "the rest": 12}}, "ground_state": {"method": "r²SCAN+rVV10", "program": "our DFT code", "energy_above_hull_meV_per_atom": 95, "magnetic_order": "none"}, "notes_on_the_results": {"notes": ["Part of In 5p lies far down, among the s bands, which pull its lower mark down to −11.7 eV, and can pull its centre too, which comes out at −4.66 eV, so neither is given as a value."]}, "run_times": {"this_property": ["Our DFT code, r²SCAN+rVV10 single point with density of states (12 atoms, 48 k-points, 320-point k-mesh for the density of states): 60 s on 16 vCPUs (Intel Xeon)."]}}